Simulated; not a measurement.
{"material": "P2₁/m PbTi₃O₇(101) on P6₃/m LaBr₃(10-10)", "family": "junctions of semiconductors and insulators", "design": {"substrate": "LaBr3", "film": "PbTi3O7", "fit": 1}, "method": "One abrupt interface between two stoichiometric slabs in vacuum, at 0 K, with the film strained to the substrate. Indices are on the axes of each space group's standard setting. Each crystal was relaxed beforehand in r²SCAN+rVV10 in VASP. The learned potential PET-MAD ranked its faces and endings, and with D3 chose the arrangement, and but for magnetic metals and some other magnets set the film's thinning and inner displacements and each slab's far face, which DFT holds as they are. r²SCAN+rVV10 in our DFT code (PAW, 480 eV, dipole correction) relaxed up to 6 Å on each side of the interface, and the same atoms of each slab alone, for up to three pairs of endings. The values are those of the pair with the highest work of separation less the cost of its two cuts, which is the potential's less what the bare slabs gain in DFT. Band edges are those of the unstrained bulk crystals in HSE06, plus any spin–orbit shift from r²SCAN in VASP, lined up by the atoms' potentials in each slab's middle, and followed to the interface along any field there.", "check_against_measurements": {"summary": "The valence offsets were compared with published measurements on 103 pairs, whatever face was measured, and the conduction offsets on 40, many of them derived from measured gaps. They were 0.91 and 0.93 eV off (root mean square). Half of the valence offsets were within 0.38 eV, but 19 missed by over 1 eV, and the worst by 3.9 eV. Sorted afterwards, those with a face that is said to be made neutral by a partly filled plane, or with a warning of a field, did no better than predicting no change, and those with a gap of over 6 eV were about 1.2 eV off. The work and the dipole are unchecked. About a fifth of the library was added after this comparison: most of its magnets, ordered alloys and semimetals, every crystal of over 24 atoms, and those with Pr, Nd or a noble gas.", "properties": {"valence offset": {"bar": "missed, with a mean error in a change of 0.92 eV, against a bar of 0.35 and 1.76 for predicting no change", "least_change_taken_as_resolved": "0.95 eV"}, "conduction offset": {"bar": "missed, with a mean error in a change of 0.70 eV, against a bar of 0.35 and 1.42 for predicting no change", "least_change_taken_as_resolved": "0.95 eV"}}}, "warnings": ["Nothing tests how far the two crystals would react in time, or whether this interface could be grown. Other faces, endings or oxygen contents can give very different values."], "caution": "Some of these results are doubtful; see the notes after them.", "substrate": {"formula": "LaBr3", "space_group": "P6_3/m", "lattice_lengths_A": [7.973, 7.973, 4.515], "face": "(10-10)", "cells_in_the_ending": 1, "outer_planes_before_relaxing": "Br, LaBr at 1.6 Å, Br at 2.1 Å", "on_the_relaxed_bare_face": "each element's outermost atom lies at a depth of 0.0 Å for Br and 1.8 Å for La", "hse06_gap_eV": 4.4, "r2scan_rvv10_gap_without_spin_orbit_coupling_eV": 3.61, "spin_orbit_coupling_included": true, "bare_ionisation_energy_eV": 7.63, "bare_electron_affinity_eV": 3.23}, "film": {"formula": "PbTi3O7", "space_group": "P2_1/m", "lattice_lengths_A": [6.585, 3.808, 10.722], "face": "(101)", "cells_in_the_ending": 1, "outer_planes_before_relaxing": "O, TiO at 1.0 Å, PbO at 1.2 Å, TiO at 1.6 Å (the cut goes through a plane of TiO₂, and leaves it partly filled, with O)", "on_the_relaxed_bare_face": "each element's outermost atom lies at a depth of 0.0 Å for O, 1.2 Å for Ti and 1.2 Å for Pb", "note": "The lattice lengths are the unstrained crystal's, and the bare levels the strained film's.", "hse06_gap_eV": 3.29, "r2scan_rvv10_gap_without_spin_orbit_coupling_eV": 2.32, "spin_orbit_coupling_included": true, "bare_ionisation_energy_eV": 7.18, "bare_electron_affinity_eV": 3.89}, "fit": "2 cells of PbTi₃O₇(101) on 3 of LaBr₃(10-10), with [010] along [1-210], in 108.0 Å² and 248 atoms; the film is strained by +4.7% and +1.4% in the plane and −1.9% along its normal", "values": {"valence_offset_eV": -0.49, "conduction_offset_eV": -1.61, "work_of_separation_J_per_m2": 0.48, "shortest_distance_across_A": 2.29, "interface_dipole_eV": -0.94, "alignment": "staggered (type II), with the lower conduction edge in PbTi₃O₇ and the higher valence edge in LaBr₃"}, "standard_errors": {}, "definitions": {"valence_offset_eV": "The film's valence edge less the substrate's.", "conduction_offset_eV": "The film's conduction edge less the substrate's.", "work_of_separation_J_per_m2": "The energy to part the interface into two relaxed slabs, with the film still strained.", "shortest_distance_across_A": "The shortest distance between an atom of the substrate and one of the film.", "interface_dipole_eV": "How far joining raises the film's levels against the substrate's, from where a common vacuum level puts them."}, "search": ["the learned potential PET-MAD, with D3's dispersion, relaxed 32 placings, and has a work of separation of 0.51 J/m² for this one", "LaBr₃ ends, before relaxing and in one cell of its face, in Br, LaBr at 1.6 Å, Br at 2.1 Å", "PbTi₃O₇ ends, before relaxing and in one cell of its face, in O, TiO at 1.0 Å, PbO at 1.2 Å, TiO at 1.6 Å (the cut goes through a plane of TiO₂, and leaves it partly filled, with O)"], "other_endings": [], "bonding": "shortest distance across 2.29 Å (O–La, the film's atom first); contacts within 1.17 times their covalent radii and 0.7 Å of both atoms' shortest: O–La 1.9 per nm² at 2.29–2.37 Å, Ti–Br 0.9 per nm² at 2.79 Å, Pb–Br 0.9 per nm² at 2.86 Å", "structure": {"cell_A": [[0.0, 7.973, 0.0], [-13.545, 0.0, 0.0], [0.0, 0.0, 56.0]], "symbols": "Br Br La Br Br La Br Br Br Br La Br Br La Br Br Br Br La Br Br La Br Br Br Br La Br Br La Br Br Br Br La Br Br La Br Br Br Br La Br Br La Br Br Br Br La Br Br La Br Br Br Br La Br Br La Br Br Br Br La Br Br La Br Br O Ti O Pb O O Ti O O Ti O O Ti O O Ti O O Pb O Ti O O Ti O Pb O O Ti O O Ti O O Ti O O Ti O O Pb O Ti O O Ti O Pb O O Ti O O Ti O O Ti O O Ti O O Pb O Ti O O Ti O Pb O O Ti O O Ti O O Ti O O Ti O O Pb O Ti O O Ti O Pb O O Ti O O Ti O O Ti O O Ti O O Pb O Ti O O Ti O Pb O O Ti O O Ti O O Ti O O Ti O O Pb O Ti O O Ti O Pb O O Ti O O Ti O O Ti O O Ti O O Pb O Ti O O Ti O Pb O O Ti O O Ti O O Ti O O Ti O O Pb O Ti O", "substrate_atoms": 72, "positions_from_the_learned_potential_A": [[-7.9, 4.94, 6.96], [-7.9, 1.82, 8.43], [-5.64, 4.0, 8.74], [-5.64, 7.08, 9.04], [-7.9, 4.82, 10.7], [-7.9, 7.95, 10.98], [-5.65, 2.07, 11.22], [-5.64, 6.71, 12.69], [-7.9, 1.26, 13.88], [-7.9, 5.86, 15.34], [-5.64, 0.0, 15.58], [-5.64, 3.14, 15.94], [-7.9, 0.85, 17.53], [-7.9, 3.99, 17.88], [-5.64, 6.09, 18.12], [-5.64, 2.73, 19.59], [-7.9, 5.25, 20.78], [-7.87, 1.87, 22.12], [-5.59, 3.92, 22.55], [-5.48, 7.02, 23.07], [-8.01, 4.86, 24.37], [-8.0, 7.97, 24.52], [-5.86, 2.08, 25.1], [-6.33, 6.95, 26.66], [-3.39, 4.94, 6.96], [-3.38, 1.82, 8.43], [-1.12, 4.0, 8.74], [-1.12, 7.08, 9.04], [-3.39, 4.82, 10.7], [-3.39, 7.95, 10.98], [-1.13, 2.07, 11.22], [-1.13, 6.71, 12.69], [-3.39, 1.26, 13.88], [-3.39, 5.86, 15.34], [-1.13, 0.0, 15.58], [-1.13, 3.14, 15.94], [-3.39, 0.85, 17.53], [-3.39, 3.99, 17.88], [-1.13, 6.09, 18.12], [-1.13, 2.73, 19.59], [-3.39, 5.25, 20.78], [-3.33, 1.89, 22.37], [-1.17, 3.97, 22.52], [-1.28, 7.07, 23.11], [-3.35, 4.57, 24.53], [-3.44, 7.58, 25.54], [-0.79, 2.11, 25.34], [-0.54, 6.74, 26.66], [-12.42, 4.94, 6.96], [-12.42, 1.82, 8.43], [-10.16, 4.0, 8.74], [-10.15, 7.08, 9.04], [-12.42, 4.82, 10.7], [-12.42, 7.95, 10.98], [-10.16, 2.07, 11.22], [-10.16, 6.71, 12.69], [-12.42, 1.26, 13.88], [-12.42, 5.86, 15.34], [-10.16, 0.0, 15.58], [-10.16, 3.14, 15.94], [-12.42, 0.85, 17.53], [-12.42, 3.99, 17.88], [-10.16, 6.09, 18.12], [-10.16, 2.73, 19.59], [-12.42, 5.25, 20.78], [-12.48, 1.88, 22.18], [-10.16, 3.98, 22.41], [-10.18, 7.16, 22.6], [-12.31, 4.85, 24.36], [-12.32, 7.95, 24.58], [-10.17, 2.15, 24.97], [-10.21, 7.09, 26.57], [-7.2, 7.43, 49.04], [-5.92, 7.58, 47.88], [-5.5, 1.51, 47.93], [-8.73, 2.11, 47.82], [-3.9, 7.49, 47.57], [-10.33, 7.58, 47.32], [-3.67, 1.6, 47.16], [-1.78, 1.55, 47.05], [-7.07, 7.42, 46.39], [-0.17, 1.56, 46.15], [-13.28, 7.54, 46.32], [-11.73, 1.56, 45.9], [-11.36, 7.6, 45.87], [-4.2, 1.56, 45.48], [-9.33, 7.5, 44.81], [-7.53, 7.49, 44.64], [-0.77, 1.56, 44.47], [-7.24, 1.53, 44.25], [-2.4, 7.45, 44.13], [-5.53, 7.54, 44.01], [-5.23, 1.39, 43.87], [-11.65, 7.54, 43.83], [-3.58, 1.54, 43.01], [-10.07, 7.63, 42.92], [-9.73, 1.5, 42.77], [-13.02, 1.59, 42.58], [-8.04, 7.5, 42.53], [-1.01, 7.5, 42.26], [-7.82, 1.56, 42.1], [-5.89, 1.52, 41.95], [-11.05, 7.49, 41.25], [-4.0, 1.54, 41.09], [-3.68, 7.49, 41.06], [-2.11, 1.51, 40.6], [-1.78, 7.52, 40.57], [-8.28, 1.53, 40.4], [-13.44, 7.51, 39.71], [-11.51, 7.46, 39.55], [-4.78, 1.51, 39.39], [-11.29, 1.52, 39.12], [-6.31, 7.46, 39.08], [-9.6, 7.52, 38.89], [-9.26, 1.38, 38.73], [-2.2, 7.46, 38.64], [-7.63, 1.54, 37.88], [-0.58, 7.63, 37.79], [-0.24, 1.5, 37.63], [-3.52, 1.59, 37.45], [-12.09, 7.5, 37.4], [-5.06, 7.5, 37.13], [-11.87, 1.56, 36.97], [-9.94, 1.52, 36.82], [-1.56, 7.49, 36.12], [-8.06, 1.54, 35.96], [-7.73, 7.49, 35.93], [-6.16, 1.51, 35.47], [-5.83, 7.52, 35.44], [-12.34, 1.53, 35.27], [-3.95, 7.51, 34.58], [-2.02, 7.46, 34.42], [-8.83, 1.51, 34.26], [-1.8, 1.52, 33.99], [-10.37, 7.46, 33.95], [-0.11, 7.52, 33.76], [-13.31, 1.38, 33.6], [-6.25, 7.48, 33.56], [-11.7, 1.45, 32.69], [-4.6, 7.62, 32.65], [-4.26, 1.48, 32.47], [-7.41, 1.58, 32.44], [-2.61, 7.48, 32.2], [-9.14, 7.46, 32.01], [-2.32, 1.56, 31.8], [-0.47, 1.48, 31.71], [-5.85, 7.55, 31.18], [-11.97, 1.62, 30.72], [-11.79, 7.44, 30.52], [-10.12, 1.49, 30.2], [-9.7, 7.48, 30.31], [-2.64, 1.63, 30.03], [-8.11, 7.48, 29.49], [-6.2, 7.54, 29.44], [-13.01, 1.69, 29.22], [-5.94, 1.49, 29.03], [-0.56, 7.46, 29.45], [-4.3, 7.51, 29.07], [-4.03, 1.49, 28.71], [-3.33, 1.19, 27.16], [-7.2, 3.44, 49.04], [-5.92, 3.6, 47.88], [-5.5, 5.5, 47.93], [-8.73, 6.1, 47.82], [-3.9, 3.5, 47.57], [-10.33, 3.59, 47.32], [-3.67, 5.59, 47.16], [-1.78, 5.54, 47.05], [-7.07, 3.43, 46.39], [-0.17, 5.54, 46.15], [-13.28, 3.55, 46.32], [-11.73, 5.54, 45.9], [-11.36, 3.61, 45.87], [-4.2, 5.55, 45.48], [-9.33, 3.52, 44.81], [-7.53, 3.5, 44.64], [-0.77, 5.55, 44.47], [-7.24, 5.51, 44.25], [-2.4, 3.46, 44.13], [-5.53, 3.56, 44.01], [-5.23, 5.37, 43.87], [-11.65, 3.56, 43.83], [-3.58, 5.52, 43.01], [-10.07, 3.64, 42.92], [-9.73, 5.49, 42.77], [-13.02, 5.58, 42.58], [-8.04, 3.51, 42.53], [-1.01, 3.51, 42.26], [-7.82, 5.55, 42.1], [-5.89, 5.5, 41.95], [-11.05, 3.51, 41.25], [-4.0, 5.53, 41.09], [-3.68, 3.51, 41.06], [-2.11, 5.5, 40.6], [-1.78, 3.54, 40.57], [-8.28, 5.52, 40.4], [-13.44, 3.52, 39.71], [-11.51, 3.47, 39.55], [-4.78, 5.5, 39.39], [-11.29, 5.51, 39.12], [-6.31, 3.47, 39.08], [-9.6, 3.53, 38.89], [-9.26, 5.37, 38.73], [-2.2, 3.48, 38.64], [-7.63, 5.52, 37.88], [-0.58, 3.64, 37.79], [-0.24, 5.49, 37.63], [-3.52, 5.58, 37.45], [-12.09, 3.51, 37.4], [-5.06, 3.51, 37.13], [-11.87, 5.55, 36.97], [-9.94, 5.5, 36.82], [-1.56, 3.51, 36.12], [-8.06, 5.53, 35.96], [-7.73, 3.51, 35.93], [-6.16, 5.5, 35.47], [-5.83, 3.54, 35.44], [-12.34, 5.52, 35.27], [-3.95, 3.52, 34.58], [-2.02, 3.47, 34.42], [-8.83, 5.5, 34.26], [-1.8, 5.51, 33.99], [-10.37, 3.47, 33.95], [-0.11, 3.53, 33.76], [-13.31, 5.37, 33.6], [-6.24, 3.52, 33.53], [-11.69, 5.45, 32.7], [-4.6, 3.65, 32.67], [-4.29, 5.48, 32.43], [-7.43, 5.62, 32.41], [-2.59, 3.51, 32.26], [-9.02, 3.48, 32.05], [-2.31, 5.5, 31.81], [-0.47, 5.58, 31.73], [-5.65, 3.4, 31.1], [-11.96, 5.44, 30.73], [-11.6, 3.47, 30.77], [-10.1, 5.45, 30.2], [-9.6, 3.49, 30.38], [-2.61, 5.41, 30.03], [-8.05, 3.47, 29.45], [-6.14, 3.53, 29.42], [-13.02, 5.21, 29.3], [-5.91, 5.47, 29.24], [-0.7, 3.45, 28.46], [-4.36, 3.51, 28.64], [-4.02, 5.53, 28.75], [-3.4, 5.89, 27.19]], "relaxed_positions_A": [[-7.9, 4.94, 6.96], [-7.9, 1.82, 8.43], [-5.64, 4.0, 8.74], [-5.64, 7.08, 9.04], [-7.9, 4.82, 10.7], [-7.9, 7.95, 10.98], [-5.65, 2.07, 11.22], [-5.64, 6.71, 12.69], [-7.9, 1.26, 13.88], [-7.9, 5.86, 15.34], [-5.64, 0.0, 15.58], [-5.64, 3.14, 15.94], [-7.9, 0.85, 17.53], [-7.9, 3.99, 17.88], [-5.64, 6.09, 18.12], [-5.64, 2.73, 19.59], [-7.9, 5.25, 20.78], [-7.87, 1.86, 22.13], [-5.6, 3.92, 22.54], [-5.49, 7.03, 23.07], [-8.01, 4.86, 24.38], [-8.01, 7.98, 24.54], [-5.86, 2.09, 25.12], [-6.35, 6.97, 26.7], [-3.39, 4.94, 6.96], [-3.38, 1.82, 8.43], [-1.12, 4.0, 8.74], [-1.12, 7.08, 9.04], [-3.39, 4.82, 10.7], [-3.39, 7.95, 10.98], [-1.13, 2.07, 11.22], [-1.13, 6.71, 12.69], [-3.39, 1.26, 13.88], [-3.39, 5.86, 15.34], [-1.13, 0.0, 15.58], [-1.13, 3.14, 15.94], [-3.39, 0.85, 17.53], [-3.39, 3.99, 17.88], [-1.13, 6.09, 18.12], [-1.13, 2.73, 19.59], [-3.39, 5.25, 20.78], [-3.34, 1.88, 22.37], [-1.17, 3.98, 22.51], [-1.28, 7.08, 23.1], [-3.35, 4.57, 24.54], [-3.45, 7.57, 25.51], [-0.78, 2.11, 25.36], [-0.54, 6.71, 26.66], [-12.42, 4.94, 6.96], [-12.42, 1.82, 8.43], [-10.16, 4.0, 8.74], [-10.15, 7.08, 9.04], [-12.42, 4.82, 10.7], [-12.42, 7.95, 10.98], [-10.16, 2.07, 11.22], [-10.16, 6.71, 12.69], [-12.42, 1.26, 13.88], [-12.42, 5.86, 15.34], [-10.16, 0.0, 15.58], [-10.16, 3.14, 15.94], [-12.42, 0.85, 17.53], [-12.42, 3.99, 17.88], [-10.16, 6.09, 18.12], [-10.16, 2.73, 19.59], [-12.42, 5.25, 20.78], [-12.48, 1.87, 22.18], [-10.15, 3.98, 22.41], [-10.17, 7.17, 22.6], [-12.3, 4.86, 24.36], [-12.3, 7.95, 24.57], [-10.16, 2.16, 24.99], [-10.2, 7.07, 26.57], [-7.21, 7.42, 49.04], [-5.93, 7.57, 47.88], [-5.51, 1.5, 47.93], [-8.75, 2.1, 47.82], [-3.92, 7.48, 47.57], [-10.35, 7.56, 47.32], [-3.69, 1.59, 47.16], [-1.8, 1.54, 47.05], [-7.08, 7.41, 46.39], [-0.19, 1.54, 46.15], [-13.3, 7.53, 46.32], [-11.75, 1.54, 45.9], [-11.38, 7.59, 45.87], [-4.22, 1.55, 45.48], [-9.35, 7.49, 44.81], [-7.55, 7.48, 44.64], [-0.79, 1.55, 44.47], [-7.26, 1.51, 44.25], [-2.42, 7.43, 44.13], [-5.55, 7.53, 44.01], [-5.25, 1.37, 43.87], [-11.67, 7.53, 43.83], [-3.59, 1.52, 43.01], [-10.08, 7.62, 42.92], [-9.74, 1.49, 42.77], [-13.03, 1.58, 42.58], [-8.05, 7.49, 42.53], [-1.02, 7.49, 42.26], [-7.84, 1.55, 42.1], [-5.9, 1.5, 41.95], [-11.06, 7.48, 41.25], [-4.02, 1.53, 41.09], [-3.69, 7.48, 41.06], [-2.12, 1.5, 40.6], [-1.79, 7.51, 40.57], [-8.3, 1.52, 40.4], [-13.45, 7.5, 39.71], [-11.53, 7.44, 39.55], [-4.79, 1.5, 39.39], [-11.31, 1.51, 39.12], [-6.33, 7.45, 39.08], [-9.61, 7.51, 38.89], [-9.28, 1.37, 38.73], [-2.22, 7.45, 38.64], [-7.65, 1.52, 37.88], [-0.59, 7.62, 37.79], [-0.25, 1.49, 37.63], [-3.54, 1.58, 37.45], [-12.11, 7.49, 37.4], [-5.08, 7.49, 37.13], [-11.89, 1.55, 36.97], [-9.96, 1.5, 36.82], [-1.57, 7.48, 36.12], [-8.08, 1.53, 35.95], [-7.75, 7.48, 35.93], [-6.18, 1.5, 35.47], [-5.85, 7.51, 35.44], [-12.35, 1.52, 35.27], [-3.96, 7.5, 34.57], [-2.04, 7.44, 34.42], [-8.85, 1.5, 34.26], [-1.82, 1.51, 33.99], [-10.39, 7.45, 33.94], [-0.12, 7.51, 33.76], [-13.33, 1.37, 33.6], [-6.26, 7.47, 33.56], [-11.71, 1.44, 32.7], [-4.61, 7.6, 32.64], [-4.26, 1.47, 32.46], [-7.43, 1.56, 32.41], [-2.62, 7.47, 32.2], [-9.15, 7.46, 32.01], [-2.33, 1.55, 31.8], [-0.49, 1.48, 31.73], [-5.85, 7.53, 31.19], [-11.97, 1.61, 30.73], [-11.8, 7.43, 30.52], [-10.13, 1.48, 30.21], [-9.71, 7.47, 30.31], [-2.63, 1.64, 30.03], [-8.11, 7.47, 29.51], [-6.2, 7.55, 29.43], [-13.03, 1.69, 29.24], [-5.95, 1.47, 29.05], [-0.57, 7.44, 29.42], [-4.3, 7.5, 29.09], [-4.02, 1.47, 28.72], [-3.32, 1.16, 27.18], [-7.21, 3.43, 49.04], [-5.93, 3.58, 47.88], [-5.51, 5.48, 47.93], [-8.75, 6.09, 47.82], [-3.92, 3.49, 47.57], [-10.35, 3.58, 47.32], [-3.69, 5.57, 47.16], [-1.8, 5.53, 47.05], [-7.08, 3.42, 46.39], [-0.19, 5.53, 46.15], [-13.3, 3.54, 46.32], [-11.75, 5.53, 45.9], [-11.38, 3.6, 45.87], [-4.22, 5.54, 45.48], [-9.35, 3.51, 44.81], [-7.55, 3.49, 44.64], [-0.79, 5.54, 44.47], [-7.26, 5.5, 44.25], [-2.42, 3.45, 44.13], [-5.55, 3.54, 44.01], [-5.25, 5.36, 43.87], [-11.67, 3.55, 43.83], [-3.59, 5.51, 43.01], [-10.08, 3.63, 42.92], [-9.74, 5.48, 42.77], [-13.03, 5.57, 42.58], [-8.05, 3.5, 42.53], [-1.02, 3.5, 42.26], [-7.84, 5.54, 42.1], [-5.9, 5.49, 41.95], [-11.06, 3.49, 41.25], [-4.02, 5.52, 41.09], [-3.69, 3.5, 41.06], [-2.12, 5.49, 40.6], [-1.79, 3.52, 40.57], [-8.3, 5.51, 40.4], [-13.45, 3.51, 39.71], [-11.53, 3.46, 39.55], [-4.79, 5.48, 39.39], [-11.31, 5.5, 39.12], [-6.33, 3.46, 39.08], [-9.61, 3.52, 38.89], [-9.28, 5.36, 38.73], [-2.22, 3.47, 38.64], [-7.65, 5.51, 37.88], [-0.59, 3.63, 37.79], [-0.25, 5.48, 37.63], [-3.54, 5.57, 37.45], [-12.11, 3.5, 37.4], [-5.08, 3.5, 37.13], [-11.89, 5.54, 36.97], [-9.96, 5.49, 36.82], [-1.57, 3.49, 36.12], [-8.08, 5.52, 35.95], [-7.75, 3.5, 35.93], [-6.18, 5.49, 35.47], [-5.85, 3.52, 35.44], [-12.35, 5.51, 35.27], [-3.96, 3.51, 34.57], [-2.04, 3.46, 34.42], [-8.85, 5.48, 34.26], [-1.82, 5.5, 33.99], [-10.39, 3.46, 33.94], [-0.12, 3.52, 33.76], [-13.33, 5.36, 33.6], [-6.26, 3.5, 33.53], [-11.7, 5.45, 32.71], [-4.61, 3.62, 32.67], [-4.29, 5.46, 32.42], [-7.44, 5.61, 32.39], [-2.59, 3.5, 32.27], [-9.04, 3.47, 32.04], [-2.33, 5.49, 31.8], [-0.48, 5.56, 31.75], [-5.66, 3.4, 31.1], [-11.97, 5.43, 30.74], [-11.61, 3.46, 30.78], [-10.11, 5.45, 30.22], [-9.62, 3.49, 30.37], [-2.6, 5.39, 30.03], [-8.04, 3.46, 29.47], [-6.14, 3.55, 29.41], [-13.04, 5.19, 29.32], [-5.91, 5.46, 29.26], [-0.71, 3.44, 28.48], [-4.37, 3.5, 28.64], [-4.02, 5.52, 28.74], [-3.41, 5.91, 27.2]], "largest_force_eV_per_A": 0.069}, "notes_on_the_results": {"warnings": ["PbTi₃O₇'s bare levels, and so the dipole, are those of its partly filled plane, and may be far from a real surface's. So may the line-up, where the crystals hardly bond.", "The joined cell has rearranged, moving an atom of O in PbTi₃O₇ by 1.3 Å, and another search could end elsewhere."]}, "run_times": ["structure search with the learned potential PET-MAD and D3 (248 atoms): 948 s on 16 vCPUs (AMD EPYC).", "r²SCAN+rVV10 potentials and edges of a bulk crystal in our DFT code, 2 runs (8 to 22 atoms): 8 to 18 s each on 16 vCPUs (AMD EPYC).", "HSE06 band edges of a bulk crystal in our DFT code (8 atoms): 10 s on 16 vCPUs (AMD EPYC).", "HSE06 band edges of a bulk crystal in our DFT code (22 atoms): 10 s on 60 vCPUs (AMD EPYC).", "r²SCAN+rVV10 relaxation of a slab in our DFT code, 3 runs (72 to 248 atoms): 67 to 1,020 s each on 16 vCPUs (AMD EPYC, Intel Xeon).", "r²SCAN+rVV10 single point of a slab in our DFT code (248 atoms): 222 s on 60 vCPUs (Intel Xeon).", "r²SCAN+rVV10 single point of a slab in our DFT code, 2 runs (72 to 176 atoms): 58 to 152 s each on 16 vCPUs (AMD EPYC, Intel Xeon)."]}